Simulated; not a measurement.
{"title": "The binding of H–N pairs in CuAl₂", "host": {"structure": "the θ phase", "space_group": "I4/mcm (140)", "sites_in_the_supercell": 96, "its_shortest_side_Å": 12.0}, "method": "Plane-wave PAW DFT in VASP 6.6.1, at 0 K and with no zero-point energy, in one periodic supercell of the ideal crystal. The learned potential PET-MAD proposed starts, and r²SCAN relaxed them. PBEsol and RPBE are single points on those structures, scaled to each one's own volume, and might themselves prefer others. All three share r²SCAN's corrections for a denser k-mesh and for elastic images. Relaxations were at a fixed lattice, at 420 eV on a 2×2×2 shifted mesh. The pairs' began shaken, and any symmetry that they nearly ended with was then made exact. The guests' values are from final single points at 500 eV, on a 4×4×4 shifted mesh, with Gaussian smearing of 0.2 eV extrapolated to none. The denser mesh is 6×6×6 shifted, with r²SCAN's density held, so VASP warns of its stress and forces, which aren't used. The ratios of the host's axes are r²SCAN's in our DFT code, another code. The potential relaxed 34 placings of the pair, and r²SCAN 3 of those: the nearest few, and the potential's lowest. So a lower form, or a bound one further apart, can have been missed. Sites are compared without the correction for images, in the limit where the host is rich in Al, and another composition can favour another site. No run with a guest had spin.", "definitions": "A binding energy is the total energy of the two lone guests' cells, less that of the pair's cell and the perfect one, so it's positive where they attract. It's corrected for each cell's elastic energy with its periodic images, by point dipoles in an anisotropic continuum, from r²SCAN's stresses and stiffness in all three methods. Each guest is on the site that r²SCAN found lowest for it alone, of those listed as tried, and may shift in a pair. Only the lowest place of each sort is given, and another, such as a second kind of void, can lie within 0.03 eV. The host lacks only the atoms that the guests replace. No further vacancy, antisite or third guest takes part, and nothing precipitates, though any of those may lie far lower. Spins are collinear, with no spin–orbit coupling. A relaxation volume is that by which the free crystal would swell, and a moment is that in the atom's own sphere. A guest's neighbours are the host's atoms up to 0.35 Å beyond its nearest. A lone guest's offset of under 0.1 Å from its site may only be left from a shaken start.", "lab_check": "Pairs in compounds haven't been checked against measurements.", "known_errors": "The cell's size is probably the largest error. Going from 108 to 256 atoms moved r²SCAN's binding energy of the closest pair by 0.004 eV (2%) for Al–Al in Cu and 0.005 (10%) for Cu–Cu in Al, but by 0.08 (48%) for Ti–O in Al, whose greatest fell by 0.06 (60%). So one of under about 0.1 eV may be the cell's, even where the methods agree. Relaxing at the coarser settings can leave 0.02 eV, which is 20% of a weak binding of 0.1 eV. In five cases, denser meshes moved r²SCAN's by up to 0.024 eV (at most 14% of a case's largest), and the other two methods', with the shared correction, by up to 0.04 (at most 42%). In two, a higher cutoff with harder datasets moved them by up to 0.008 eV (5%). Those tests moved a lone guest's relaxation volume by up to 1.3 Å³ (20%). A harder search with the same potential, from another seed, found no lower pair in 6 of 6 cases. All these tests were in Al or Cu, but for one of the self-consistent mesh in Mo. Halving the smearing moves a binding energy by 0.005 eV on average (5% of a weak one), and by up to 0.025. No second code has repeated these values.", "host's_volume_per_atom_Å³": {"r²SCAN": 14.35, "PBEsol": 14.46, "RPBE": 15.27}, "lone_guests_in_r²SCAN": {"H": {"site": "between the sites", "other_sites_tried_eV_above_it": {"off-centre in a vacancy of Al": 1.05, "off-centre in a vacancy of Cu": 0.72}, "neighbours_Å": "2 Al at 1.63", "Bader_charge": -0.9, "relaxation_volume_Å³": 6.0, "principal_elastic_dipoles_eV": [1.2, 2.6, 8.7]}, "N": {"site": "between the sites", "other_sites_tried_eV_above_it": {"between the sites, 3.0 Å from a vacancy of Al": 1.09, "between the sites, 2.8 Å from a vacancy of Cu": 0.42}, "neighbours_Å": "4 Al at 1.89", "Bader_charge": -2.41, "relaxation_volume_Å³": 6.1, "principal_elastic_dipoles_eV": [0.7, 6.4, 6.4]}}, "pairs": [{"distance_Å": 1.03, "binding_energy_eV": {"r²SCAN": -1.184, "PBEsol": -1.05, "RPBE": -0.933}, "of_which_the_corrections_eV": {"for_images": 0.027, "to_the_densest_mesh": 0.023}, "r²SCAN": {"shared_neighbours": 2, "change_in_relaxation_volume_Å³": 4.7, "host's_largest_move_Å": 0.8, "H": {"neighbours_Å": "1 Al at 1.91, 2 Al at 2.23", "Bader_charge": 0.23}, "N": {"neighbours_Å": "2 Al at 1.89, 1 Al at 1.90", "Bader_charge": -2.04}}}, {"distance_Å": 2.94, "binding_energy_eV": {"r²SCAN": 0.134, "PBEsol": 0.098, "RPBE": 0.061}, "of_which_the_corrections_eV": {"for_images": -0.008, "to_the_densest_mesh": 0.017}, "r²SCAN": {"shared_neighbours": 0, "change_in_relaxation_volume_Å³": -1.5, "host's_largest_move_Å": 0.25, "H": {"neighbours_Å": "2 Al at 1.69", "Bader_charge": -0.93}, "N": {"neighbours_Å": "2 Al at 1.89, 2 Al at 1.90", "Bader_charge": -2.39}}}, {"distance_Å": 4.45, "binding_energy_eV": {"r²SCAN": 0.019, "PBEsol": 0.031, "RPBE": 0.023}, "of_which_the_corrections_eV": {"for_images": -0.005, "to_the_densest_mesh": 0.004}, "r²SCAN": {"shared_neighbours": 0, "change_in_relaxation_volume_Å³": 0.2, "host's_largest_move_Å": 0.29, "H": {"neighbours_Å": "2 Al at 1.64", "Bader_charge": -0.9}, "N": {"neighbours_Å": "4 Al at 1.89", "Bader_charge": -2.41}}}], "greatest_binding_energy_of_these_eV": {"r²SCAN": 0.134, "PBEsol": 0.098, "RPBE": 0.061}, "the_methods'_agreement": {"the_closest_form": "repels in r²SCAN, PBEsol and RPBE", "each_method's_lowest_form": "attracts in r²SCAN, PBEsol and RPBE", "methods_that_prefer_another_form_than_r²SCAN's_by_over_0.02_eV": "none"}, "pairing_constant": {"about": "The number of pairs over the product of the lone guests' numbers, all three counted per host atom, in a dilute solution at equilibrium. It's summed over the listed forms that bind, each by its number of orientations, and has no vibrational or magnetic entropy, so it's good only to an order of magnitude at best. It's less sure where a lone guest rattles on its site, as F does in Cu, whose 24 orientations could as well count as one. The guests may not move fast enough to reach it.", "log10_at_100_°C": {"r²SCAN": 2.6, "PBEsol": 2.2, "RPBE": 1.8}, "log10_at_400_°C": {"r²SCAN": 1.9, "PBEsol": 1.7, "RPBE": 1.5}}, "atoms_near_r²SCAN's_lowest_pair_Å": "H 0.00 0.00 0.00; N 0.00 0.00 -2.94; Al 1.10 1.10 0.68; Al -1.10 -1.10 0.68; Al 1.11 -1.11 -1.88; Al -1.11 1.11 -1.88; Al 1.06 1.06 -4.11; Al -1.06 -1.06 -4.11; Al 2.08 -2.08 0.63; Al -2.08 2.08 0.63; Cu 2.98 0.00 -0.59; Cu 0.00 -2.98 -0.59; Cu 0.00 2.98 -0.59; Cu -2.98 0.00 -0.59; Cu 3.10 0.00 -2.98; Cu 0.00 -3.10 -2.98; Cu 0.00 3.10 -2.98; Cu -3.10 0.00 -2.98; Al 2.14 2.14 -1.73; Al -2.14 -2.14 -1.73; Al 2.15 -2.15 -4.24; Al -2.15 2.15 -4.24; Al 0.96 -0.96 3.04; Al -0.96 0.96 3.04", "run_times": ["a reference's energy against its size, by r²SCAN in VASP, 3 runs (4 to 6 atoms): 88 to 1,612 s each on 32 vCPUs (AMD EPYC).", "a reference's energy against its size, by PBEsol in VASP (6 atoms): 805 s on 32 vCPUs (AMD EPYC).", "a reference's energy against its size, by RPBE in VASP (6 atoms): 822 s on 32 vCPUs (AMD EPYC).", "a relaxation by r²SCAN at the quick settings, in VASP, 23 runs (96 to 98 atoms): 474 to 6,033 s each on 32 vCPUs (AMD EPYC, Intel Xeon).", "the strained host, for its stiffness, by r²SCAN in VASP, 6 runs (6 atoms): 891 to 1,284 s each on 32 vCPUs (AMD EPYC).", "tests of the perfect cell for a distortion and a moment, by r²SCAN in VASP (96 atoms): 3,405 s on 32 vCPUs (Intel Xeon).", "a single point by r²SCAN at the final settings, and on a denser mesh with its density held, in VASP, 12 runs (96 to 98 atoms): 1,790 to 15,846 s each on 32 vCPUs (AMD EPYC, Intel Xeon).", "a search with the learned potential PET-MAD, 13 runs: 44 to 240 s each on 8 vCPUs (AMD EPYC, Intel Xeon).", "a single point by PBEsol at the final settings, in VASP, 6 runs (96 to 98 atoms): 481 to 1,402 s each on 32 vCPUs (AMD EPYC, Intel Xeon).", "a single point by RPBE at the final settings, in VASP, 6 runs (96 to 98 atoms): 765 to 2,427 s each on 32 vCPUs (AMD EPYC, Intel Xeon)."]}